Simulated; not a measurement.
{"material": "Fm-3m Li₂S(111) on Cmcm Al₂TiO₅(010)", "family": "junctions of semiconductors and insulators", "design": {"substrate": "Al2TiO5", "film": "Li2S", "fit": 1}, "method": "One abrupt interface between two stoichiometric slabs in vacuum, at 0 K, with the film strained to the substrate. Indices are on the axes of each space group's standard setting. Each crystal was relaxed beforehand in r²SCAN+rVV10 in VASP. The learned potential PET-MAD ranked its faces and endings, and with D3 chose the arrangement, and but for magnetic metals and some other magnets set the film's thinning and inner displacements and each slab's far face, which DFT holds as they are. r²SCAN+rVV10 in our DFT code (PAW, 480 eV, dipole correction) relaxed up to 6 Å on each side of the interface, and the same atoms of each slab alone, for up to three pairs of endings. The values are those of the pair with the highest work of separation less the cost of its two cuts, which is the potential's less what the bare slabs gain in DFT. Band edges are those of the unstrained bulk crystals in HSE06, plus any spin–orbit shift from r²SCAN in VASP, lined up by the atoms' potentials in each slab's middle, and followed to the interface along any field there.", "check_against_measurements": {"summary": "The valence offsets were compared with published measurements on 103 pairs, whatever face was measured, and the conduction offsets on 40, many of them derived from measured gaps. They were 0.91 and 0.93 eV off (root mean square). Half of the valence offsets were within 0.38 eV, but 19 missed by over 1 eV, and the worst by 3.9 eV. Sorted afterwards, those with a face that is said to be made neutral by a partly filled plane, or with a warning of a field, did no better than predicting no change, and those with a gap of over 6 eV were about 1.2 eV off. The work and the dipole are unchecked. About a fifth of the library was added after this comparison: most of its magnets, ordered alloys and semimetals, every crystal of over 24 atoms, and those with Pr, Nd or a noble gas.", "properties": {"valence offset": {"bar": "missed, with a mean error in a change of 0.92 eV, against a bar of 0.35 and 1.76 for predicting no change", "least_change_taken_as_resolved": "0.95 eV"}, "conduction offset": {"bar": "missed, with a mean error in a change of 0.70 eV, against a bar of 0.35 and 1.42 for predicting no change", "least_change_taken_as_resolved": "0.95 eV"}}}, "known_limit": "Our DFT code often warns that a k-mesh, which is shifted off Γ, lacks the crystal's symmetry. For 107 bulk crystals with that warning, the HSE06 gaps were within 0.1 eV of VASP's. Its effect on the slabs is untested.", "warnings": ["Nothing tests how far the two crystals would react in time, or whether this interface could be grown. Other faces, endings or oxygen contents can give very different values."], "substrate": {"formula": "Al2TiO5", "space_group": "Cmcm", "lattice_lengths_A": [3.59, 9.327, 9.641], "face": "(010)", "cells_in_the_ending": 1, "outer_planes_before_relaxing": "O₂, Al₂ at 0.9 Å, TiO₂ at 1.3 Å, O₂ at 1.9 Å", "on_the_relaxed_bare_face": "each element's outermost atom lies at a depth of 0.0 Å for O, 1.0 Å for Ti and 1.1 Å for Al", "hse06_gap_eV": 4.72, "r2scan_rvv10_gap_without_spin_orbit_coupling_eV": 3.43, "spin_orbit_coupling_included": false, "bare_ionisation_energy_eV": 9.01, "bare_electron_affinity_eV": 4.29}, "film": {"formula": "Li2S", "space_group": "Fm-3m", "lattice_lengths_A": [5.66, 5.66, 5.66], "face": "(111)", "cells_in_the_ending": 1, "outer_planes_before_relaxing": "Li, S at 0.8 Å, Li at 1.6 Å", "on_the_relaxed_bare_face": "each element's outermost atom lies at a depth of 0.0 Å for Li and 0.7 Å for S", "note": "The lattice lengths are the unstrained crystal's, and the bare levels the strained film's.", "hse06_gap_eV": 4.32, "r2scan_rvv10_gap_without_spin_orbit_coupling_eV": 3.8, "spin_orbit_coupling_included": false, "bare_ionisation_energy_eV": 5.13, "bare_electron_affinity_eV": 0.81}, "fit": "5 cells of Li₂S(111) on 2 of Al₂TiO₅(010), with [1-21] along [100], in 69.2 Å² and 218 atoms; the film is strained by +3.6% and −3.6% in the plane and +0.2% along its normal", "values": {"valence_offset_eV": 3.58, "conduction_offset_eV": 3.18, "work_of_separation_J_per_m2": 0.44, "shortest_distance_across_A": 1.96, "interface_dipole_eV": -0.3, "alignment": "staggered (type II), with the lower conduction edge in Al₂TiO₅ and the higher valence edge in Li₂S"}, "standard_errors": {}, "definitions": {"valence_offset_eV": "The film's valence edge less the substrate's.", "conduction_offset_eV": "The film's conduction edge less the substrate's.", "work_of_separation_J_per_m2": "The energy to part the interface into two relaxed slabs, with the film still strained.", "shortest_distance_across_A": "The shortest distance between an atom of the substrate and one of the film.", "interface_dipole_eV": "How far joining raises the film's levels against the substrate's, from where a common vacuum level puts them."}, "search": ["the learned potential PET-MAD, with D3's dispersion, relaxed 32 placings, and has a work of separation of 0.75 J/m² for this one", "Al₂TiO₅ ends, before relaxing and in one cell of its face, in O₂, Al₂ at 0.9 Å, TiO₂ at 1.3 Å, O₂ at 1.9 Å", "Li₂S ends, before relaxing and in one cell of its face, in Li, S at 0.8 Å, Li at 1.6 Å"], "other_endings": [], "bonding": "shortest distance across 1.96 Å (Li–O, the film's atom first); contacts within 1.17 times their covalent radii and 0.7 Å of both atoms' shortest: Li–O 4.3 per nm² at 1.96–2.27 Å, Li–Ti 1.4 per nm² at 2.94 Å", "structure": {"cell_A": [[-7.18, 0.0, 0.0], [-3.59, -9.641, 0.0], [0.0, 0.0, 51.2]], "symbols": "O O Al Al Ti O O O O O O Ti Al Al O O O O Al Al Ti O O O O O O Ti Al Al O O O O Al Al Ti O O O O O O Ti Al Al O O O O Al Al Ti O O O O O O Ti Al Al O O O O Al Al Ti O O O O O O Ti Al Al O O O O Al Al Ti O O O O O O Ti Al Al O O O O Al Al Ti O O O O O O Ti Al Al O O O O Al Al Ti O O O O O O Ti Al Al O O Li S Li Li S Li Li S Li Li S Li Li S Li Li S Li Li S Li Li S Li Li S Li Li S Li Li S Li Li S Li Li S Li Li S Li Li S Li Li S Li Li S Li Li S Li Li S Li Li S Li Li S Li Li S Li Li S Li Li S Li Li S Li Li S Li Li S Li Li S Li Li S Li Li S Li", "substrate_atoms": 128, "positions_from_the_learned_potential_A": [[-3.59, -5.79, 6.79], [-3.59, -8.67, 6.79], [-3.59, -0.43, 7.87], [-3.59, -4.38, 7.86], [-7.18, -7.23, 7.81], [-5.39, -4.12, 8.06], [-5.39, -0.69, 8.06], [-7.18, -2.41, 8.51], [-5.39, -7.23, 8.75], [-3.59, -5.44, 9.37], [-3.59, -9.02, 9.37], [-5.39, -2.41, 9.33], [-5.39, -8.99, 9.74], [-5.39, -5.47, 9.74], [-5.39, -3.71, 10.6], [-5.39, -1.11, 10.61], [-5.39, -5.96, 11.48], [-5.39, -8.5, 11.48], [-5.39, -0.54, 12.35], [-5.39, -4.28, 12.35], [-5.39, -7.23, 12.77], [-7.18, -4.18, 12.79], [-7.18, -0.64, 12.79], [-5.39, -2.41, 13.23], [-7.18, -7.23, 13.52], [-5.39, -5.46, 13.96], [-5.39, -9.0, 13.96], [-7.18, -2.41, 13.98], [-7.18, -9.1, 14.4], [-7.18, -5.36, 14.4], [-7.18, -3.69, 15.29], [-7.18, -1.13, 15.29], [-3.59, -5.95, 16.12], [-3.59, -8.51, 16.12], [-3.59, -0.54, 17.02], [-3.59, -4.28, 17.02], [-7.18, -7.23, 17.43], [-5.39, -4.18, 17.45], [-5.39, -0.64, 17.45], [-7.18, -2.41, 17.89], [-5.39, -7.23, 18.18], [-3.59, -5.46, 18.62], [-3.59, -9.0, 18.62], [-5.39, -2.41, 18.64], [-5.39, -9.1, 19.06], [-5.39, -5.36, 19.06], [-5.39, -3.69, 19.95], [-5.39, -1.13, 19.95], [-5.38, -5.93, 20.83], [-5.39, -8.54, 20.84], [-5.39, -0.63, 21.66], [-5.39, -4.2, 21.66], [-5.38, -7.23, 22.1], [-7.18, -4.2, 22.09], [-7.18, -0.62, 22.08], [-5.4, -2.41, 22.64], [-3.59, -7.27, 22.91], [-5.37, -5.5, 23.38], [-5.4, -8.95, 23.42], [-7.17, -2.41, 23.56], [-7.18, -9.23, 23.59], [-7.18, -5.3, 23.57], [-7.13, -3.85, 24.63], [-7.13, -0.98, 24.63], [-7.18, -5.79, 6.79], [-7.18, -8.67, 6.79], [-7.18, -0.43, 7.87], [-7.18, -4.38, 7.86], [-3.59, -7.23, 7.81], [-1.8, -4.12, 8.06], [-1.8, -0.69, 8.06], [-3.59, -2.41, 8.51], [-8.98, -7.23, 8.75], [-7.18, -5.44, 9.37], [-7.18, -9.02, 9.37], [-1.8, -2.41, 9.33], [-8.98, -8.99, 9.74], [-8.98, -5.47, 9.74], [-1.8, -3.71, 10.6], [-1.8, -1.11, 10.61], [-8.98, -5.96, 11.48], [-8.98, -8.5, 11.48], [-1.8, -0.54, 12.35], [-1.8, -4.28, 12.35], [-8.98, -7.23, 12.77], [-3.59, -4.18, 12.79], [-3.59, -0.64, 12.79], [-1.8, -2.41, 13.23], [-3.59, -7.23, 13.52], [-8.98, -5.46, 13.96], [-8.98, -9.0, 13.96], [-3.59, -2.41, 13.98], [-3.59, -9.1, 14.4], [-3.59, -5.36, 14.4], [-3.59, -3.69, 15.29], [-3.59, -1.13, 15.29], [-7.18, -5.95, 16.12], [-7.18, -8.51, 16.12], [-7.18, -0.54, 17.02], [-7.18, -4.28, 17.02], [-3.59, -7.23, 17.43], [-1.8, -4.18, 17.45], [-1.8, -0.64, 17.45], [-3.59, -2.41, 17.89], [-8.98, -7.23, 18.18], [-7.18, -5.46, 18.62], [-7.18, -9.0, 18.62], [-1.8, -2.41, 18.64], [-8.98, -9.1, 19.06], [-8.98, -5.36, 19.06], [-1.79, -3.69, 19.95], [-1.79, -1.13, 19.95], [-8.98, -5.92, 20.85], [-8.97, -8.53, 20.83], [-1.79, -0.64, 21.66], [-1.79, -4.18, 21.66], [-8.97, -7.23, 22.1], [-3.58, -4.17, 22.08], [-3.58, -0.65, 22.08], [-1.77, -2.41, 22.66], [-7.18, -7.2, 22.91], [-8.99, -5.52, 23.43], [-8.96, -8.97, 23.37], [-3.6, -2.41, 23.49], [-3.59, -9.16, 23.56], [-3.59, -5.23, 23.6], [-3.59, -3.77, 24.64], [-3.59, -1.04, 24.64], [-1.85, -4.36, 44.41], [-3.06, -2.43, 43.74], [-4.25, -0.5, 42.88], [-3.03, -2.43, 41.28], [-4.24, -0.5, 40.44], [-1.87, -4.36, 39.64], [-4.23, -0.5, 38.01], [-1.85, -4.36, 37.19], [-3.07, -2.43, 36.36], [-1.84, -4.36, 34.73], [-3.05, -2.43, 33.91], [-4.26, -0.5, 33.08], [-3.03, -2.43, 31.46], [-4.27, -0.49, 30.69], [-1.89, -4.36, 29.82], [-4.25, -0.56, 28.17], [-1.89, -0.52, 27.46], [-3.23, -2.43, 26.32], [-5.44, -6.29, 44.41], [-6.65, -4.36, 43.74], [-7.84, -2.43, 42.88], [-6.62, -4.36, 41.28], [-7.83, -2.43, 40.44], [-5.46, -6.29, 39.64], [-7.82, -2.43, 38.01], [-5.44, -6.29, 37.19], [-6.66, -4.36, 36.36], [-5.43, -6.29, 34.73], [-6.64, -4.36, 33.91], [-7.85, -2.43, 33.08], [-6.62, -4.36, 31.46], [-7.86, -2.43, 30.71], [-5.46, -6.29, 29.75], [-7.87, -2.43, 28.22], [-5.51, -2.43, 27.5], [-6.71, -4.19, 26.49], [-1.85, -0.5, 44.41], [-6.65, -8.22, 43.74], [-7.84, -6.28, 42.88], [-6.62, -8.22, 41.28], [-7.83, -6.29, 40.44], [-1.87, -0.5, 39.64], [-7.82, -6.29, 38.01], [-1.85, -0.5, 37.19], [-6.66, -8.21, 36.36], [-1.84, -0.5, 34.73], [-6.64, -8.21, 33.91], [-7.85, -6.29, 33.08], [-6.62, -8.21, 31.46], [-7.83, -6.3, 30.65], [-1.89, -0.49, 29.82], [-7.81, -6.23, 28.14], [-5.44, -6.27, 27.29], [-6.63, -8.25, 26.85], [-9.03, -8.22, 44.41], [-3.06, -6.29, 43.74], [-4.25, -4.36, 42.88], [-3.03, -6.29, 41.28], [-4.24, -4.36, 40.44], [-9.05, -8.21, 39.64], [-4.23, -4.36, 38.01], [-9.03, -8.21, 37.19], [-3.07, -6.29, 36.36], [-9.02, -8.21, 34.73], [-3.05, -6.29, 33.91], [-4.26, -4.36, 33.08], [-3.03, -6.29, 31.46], [-4.26, -4.37, 30.69], [-9.05, -8.21, 29.76], [-4.25, -4.29, 28.17], [-1.89, -4.34, 27.46], [-3.04, -6.25, 26.85], [-5.44, -2.43, 44.41], [-6.65, -0.5, 43.74], [-4.25, -8.21, 42.88], [-6.62, -0.5, 41.28], [-4.24, -8.22, 40.44], [-5.46, -2.43, 39.64], [-4.23, -8.21, 38.01], [-5.44, -2.43, 37.19], [-6.66, -0.5, 36.36], [-5.43, -2.43, 34.73], [-6.64, -0.5, 33.91], [-4.26, -8.21, 33.08], [-6.62, -0.5, 31.46], [-4.24, -8.2, 30.65], [-5.49, -2.43, 29.84], [-4.22, -8.27, 28.14], [-9.03, -8.23, 27.29], [-6.71, -0.66, 26.49]], "relaxed_positions_A": [[-3.59, -5.79, 6.79], [-3.59, -8.67, 6.79], [-3.59, -0.43, 7.87], [-3.59, -4.38, 7.86], [-7.18, -7.23, 7.81], [-5.39, -4.12, 8.06], [-5.39, -0.69, 8.06], [-7.18, -2.41, 8.51], [-5.39, -7.23, 8.75], [-3.59, -5.44, 9.37], [-3.59, -9.02, 9.37], [-5.39, -2.41, 9.33], [-5.39, -8.99, 9.74], [-5.39, -5.47, 9.74], [-5.39, -3.71, 10.6], [-5.39, -1.11, 10.61], [-5.39, -5.96, 11.48], [-5.39, -8.5, 11.48], [-5.39, -0.54, 12.35], [-5.39, -4.28, 12.35], [-5.39, -7.23, 12.77], [-7.18, -4.18, 12.79], [-7.18, -0.64, 12.79], [-5.39, -2.41, 13.23], [-7.18, -7.23, 13.52], [-5.39, -5.46, 13.96], [-5.39, -9.0, 13.96], [-7.18, -2.41, 13.98], [-7.18, -9.1, 14.4], [-7.18, -5.36, 14.4], [-7.18, -3.69, 15.29], [-7.18, -1.13, 15.29], [-3.59, -5.95, 16.12], [-3.59, -8.51, 16.12], [-3.59, -0.54, 17.02], [-3.59, -4.28, 17.02], [-7.18, -7.23, 17.43], [-5.39, -4.18, 17.45], [-5.39, -0.64, 17.45], [-7.18, -2.41, 17.89], [-5.39, -7.23, 18.18], [-3.59, -5.46, 18.62], [-3.59, -9.0, 18.62], [-5.39, -2.41, 18.64], [-5.39, -9.1, 19.06], [-5.39, -5.36, 19.06], [-5.39, -3.69, 19.95], [-5.39, -1.13, 19.95], [-5.38, -5.94, 20.81], [-5.39, -8.53, 20.81], [-5.39, -0.61, 21.67], [-5.39, -4.21, 21.67], [-5.38, -7.23, 22.1], [-7.18, -4.23, 22.07], [-7.18, -0.59, 22.07], [-5.4, -2.41, 22.62], [-3.59, -7.26, 22.91], [-5.37, -5.49, 23.32], [-5.39, -8.96, 23.37], [-7.17, -2.41, 23.56], [-7.18, -9.22, 23.6], [-7.17, -5.3, 23.58], [-7.13, -3.85, 24.63], [-7.13, -0.98, 24.63], [-7.18, -5.79, 6.79], [-7.18, -8.67, 6.79], [-7.18, -0.43, 7.87], [-7.18, -4.38, 7.86], [-3.59, -7.23, 7.81], [-1.8, -4.12, 8.06], [-1.8, -0.69, 8.06], [-3.59, -2.41, 8.51], [-8.98, -7.23, 8.75], [-7.18, -5.44, 9.37], [-7.18, -9.02, 9.37], [-1.8, -2.41, 9.33], [-8.98, -8.99, 9.74], [-8.98, -5.47, 9.74], [-1.8, -3.71, 10.6], [-1.8, -1.11, 10.61], [-8.98, -5.96, 11.48], [-8.98, -8.5, 11.48], [-1.8, -0.54, 12.35], [-1.8, -4.28, 12.35], [-8.98, -7.23, 12.77], [-3.59, -4.18, 12.79], [-3.59, -0.64, 12.79], [-1.8, -2.41, 13.23], [-3.59, -7.23, 13.52], [-8.98, -5.46, 13.96], [-8.98, -9.0, 13.96], [-3.59, -2.41, 13.98], [-3.59, -9.1, 14.4], [-3.59, -5.36, 14.4], [-3.59, -3.69, 15.29], [-3.59, -1.13, 15.29], [-7.18, -5.95, 16.12], [-7.18, -8.51, 16.12], [-7.18, -0.54, 17.02], [-7.18, -4.28, 17.02], [-3.59, -7.23, 17.43], [-1.8, -4.18, 17.45], [-1.8, -0.64, 17.45], [-3.59, -2.41, 17.89], [-8.98, -7.23, 18.18], [-7.18, -5.46, 18.62], [-7.18, -9.0, 18.62], [-1.8, -2.41, 18.64], [-8.98, -9.1, 19.06], [-8.98, -5.36, 19.06], [-1.79, -3.69, 19.94], [-1.79, -1.14, 19.94], [-8.98, -5.94, 20.81], [-8.97, -8.52, 20.8], [-1.79, -0.62, 21.67], [-1.79, -4.2, 21.67], [-8.97, -7.23, 22.1], [-3.58, -4.2, 22.06], [-3.58, -0.62, 22.06], [-1.77, -2.41, 22.65], [-7.18, -7.2, 22.91], [-8.99, -5.51, 23.37], [-8.96, -8.97, 23.32], [-3.6, -2.41, 23.5], [-3.58, -9.17, 23.58], [-3.59, -5.23, 23.6], [-3.59, -3.78, 24.62], [-3.6, -1.04, 24.62], [-1.86, -4.36, 44.42], [-3.07, -2.43, 43.75], [-4.26, -0.5, 42.89], [-3.04, -2.43, 41.29], [-4.26, -0.5, 40.45], [-1.88, -4.36, 39.64], [-4.24, -0.5, 38.02], [-1.86, -4.36, 37.19], [-3.08, -2.43, 36.37], [-1.85, -4.36, 34.74], [-3.06, -2.43, 33.92], [-4.27, -0.5, 33.09], [-3.04, -2.43, 31.47], [-4.27, -0.49, 30.65], [-1.9, -4.36, 29.83], [-4.26, -0.57, 28.19], [-1.89, -0.52, 27.43], [-3.21, -2.43, 26.41], [-5.45, -6.29, 44.42], [-6.66, -4.36, 43.75], [-7.85, -2.43, 42.89], [-6.63, -4.36, 41.29], [-7.85, -2.43, 40.45], [-5.47, -6.29, 39.64], [-7.83, -2.43, 38.02], [-5.45, -6.29, 37.19], [-6.67, -4.36, 36.37], [-5.44, -6.28, 34.74], [-6.65, -4.36, 33.92], [-7.86, -2.43, 33.09], [-6.64, -4.36, 31.47], [-7.87, -2.43, 30.69], [-5.46, -6.28, 29.76], [-7.87, -2.43, 28.26], [-5.5, -2.43, 27.47], [-6.73, -4.19, 26.52], [-1.86, -0.5, 44.42], [-6.66, -8.22, 43.75], [-7.85, -6.28, 42.89], [-6.63, -8.22, 41.29], [-7.85, -6.29, 40.45], [-1.88, -0.5, 39.64], [-7.83, -6.28, 38.02], [-1.86, -0.5, 37.19], [-6.67, -8.21, 36.37], [-1.85, -0.5, 34.74], [-6.65, -8.21, 33.92], [-7.86, -6.29, 33.09], [-6.64, -8.21, 31.47], [-7.83, -6.3, 30.6], [-1.9, -0.5, 29.83], [-7.81, -6.21, 28.14], [-5.44, -6.27, 27.15], [-6.64, -8.26, 26.88], [-9.04, -8.21, 44.42], [-3.07, -6.29, 43.75], [-4.26, -4.35, 42.89], [-3.04, -6.29, 41.29], [-4.26, -4.36, 40.45], [-9.06, -8.21, 39.64], [-4.24, -4.36, 38.02], [-9.04, -8.21, 37.19], [-3.08, -6.29, 36.37], [-9.03, -8.21, 34.74], [-3.06, -6.29, 33.92], [-4.27, -4.36, 33.09], [-3.04, -6.28, 31.47], [-4.27, -4.37, 30.65], [-9.05, -8.21, 29.76], [-4.26, -4.28, 28.19], [-1.89, -4.34, 27.42], [-3.05, -6.24, 26.88], [-5.45, -2.43, 44.42], [-6.66, -0.5, 43.75], [-4.26, -8.21, 42.89], [-6.63, -0.5, 41.29], [-4.26, -8.21, 40.45], [-5.47, -2.43, 39.64], [-4.24, -8.21, 38.02], [-5.45, -2.43, 37.19], [-6.67, -0.5, 36.37], [-5.44, -2.43, 34.74], [-6.65, -0.5, 33.92], [-4.27, -8.21, 33.09], [-6.64, -0.5, 31.47], [-4.24, -8.2, 30.6], [-5.5, -2.43, 29.85], [-4.22, -8.29, 28.14], [-9.03, -8.23, 27.15], [-6.73, -0.66, 26.52]], "largest_force_eV_per_A": 0.023}, "run_times": ["structure search with the learned potential PET-MAD and D3 (218 atoms): 641 s on 16 vCPUs (AMD EPYC).", "r²SCAN+rVV10 potentials and edges of a bulk crystal in our DFT code, 2 runs (3 to 16 atoms): 6 to 7 s each on 16 vCPUs (AMD EPYC).", "HSE06 band edges of a bulk crystal in our DFT code, 2 runs (3 to 16 atoms): 5 to 11 s each on 16 vCPUs (AMD EPYC).", "r²SCAN+rVV10 relaxation of a slab in our DFT code, 3 runs (90 to 218 atoms): 44 to 620 s each on 16 vCPUs (Intel Xeon).", "r²SCAN+rVV10 single point of a slab in our DFT code, 3 runs (90 to 218 atoms): 42 to 257 s each on 16 vCPUs (Intel Xeon)."]}